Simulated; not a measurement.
{"material": "Pnma Cr₃C₂(101) on P-62m SrAs(10-10)", "family": "metals on semiconductors and insulators", "design": {"substrate": "SrAs", "film": "Cr3C2", "fit": 1}, "method": "One abrupt interface between two stoichiometric slabs in vacuum, at 0 K, with the film strained to the substrate. Each crystal was relaxed beforehand in r²SCAN+rVV10 in VASP. The learned potential PET-MAD ranked its faces and endings, and with D3 chose the arrangement, and but for a ferromagnet set the film's thinning and inner displacements and each slab's far face, which DFT holds as they are. r²SCAN+rVV10 in our DFT code (PAW, 480 eV, dipole correction) relaxed up to 6 Å on each side of the interface, and the same atoms of each slab alone, for up to three pairs of endings. The values are those of the pair with the highest work of separation less what its two cuts cost in the potential. Band edges are those of the unstrained bulk crystals in HSE06, plus any spin–orbit shift from r²SCAN in VASP, lined up by the atoms' potentials in each slab's middle, and followed to the interface along any field there.", "check_against_measurements": {"summary": "The barriers were compared with published measurements on 249 pairs, whatever face was measured and with a pair's two barriers related by its measured gap, and were 0.45 eV off for electrons and 0.53 for holes (root mean square), with the largest misses on wide gaps. Their differences between two substrates under one metal beat predicting none, though for electrons only narrowly without the gaps of over 5 eV, but those between two metals on one substrate didn't: they were 0.44 eV off against 0.38, though 70% of those measured at 0.2 eV or more had the right sign. The works were compared with those of 62 pairs, mostly from liquid drops on ceramics or glass and then raised by 28% (the median by which the solid metals' calculated surface energies exceed their liquids' measured surface tensions), and were 0.76 J/m² too high on average, most of all on nitrides, SiC and diamond, and their differences were worse than predicting none (1.04 against 0.54 J/m²). The dipole is unchecked. Where two metals' barriers were calculated to differ by 0.65 eV or more, the measured difference was typically a third of that, so a ranking of metals is the calculation's, and may not hold in real contacts. The 25 electron barriers that were calculated at 0.6 eV or less, with 1.5 eV or more for holes, were 0.5 eV too low on average. About a fifth of the library was added after this comparison: most of its magnets, ordered alloys and semimetals, every crystal of over 24 atoms, and those with Pr, Nd or a noble gas. Eleven electron barriers with those metals, seven of them Cr's, were then 0.77 eV off, or 0.43 without Cr on BN, which was 2.2 eV too low. Three more were stopped unfinished.", "properties": {"electron barrier": {"bar": "missed, with an error in a change of substrate of 0.63 eV, against a bar of 0.40 and 1.31 for predicting no change", "least_change_taken_as_resolved": "0.65 eV"}, "hole barrier": {"bar": "missed, with an error in a change of substrate of 0.80 eV, against a bar of 0.40 and 1.71 for predicting no change", "least_change_taken_as_resolved": "0.8 eV"}}, "failed": {"a barrier's change between two metals on one substrate": "an error of 0.44 eV, against a bar of 0.40 and 0.38 for predicting no change", "work of separation": "an error in a change of 1.04 J/m², against a bar of 0.45 and 0.54 for predicting no change"}}, "warnings": ["Nothing tests whether the two crystals would react, or whether this interface could be grown. Other faces, endings or oxygen contents can give very different values."], "caution": "Some of these results are doubtful; see the notes after them.", "substrate": {"formula": "SrAs", "space_group": "P-62m", "lattice_lengths_A": [8.263, 8.263, 6.242], "face": "(10-10)", "cells_in_the_ending": 1, "outer_planes_before_relaxing": "SrAs₂, Sr at 0.3 Å, Sr₂As₂ at 2.5 Å", "hse06_gap_eV": 0.57, "spin_orbit_coupling_included": true, "bare_ionisation_energy_eV": 3.29, "bare_electron_affinity_eV": 2.72}, "film": {"formula": "Cr3C2", "space_group": "Pnma", "lattice_lengths_A": [5.432, 2.79, 11.383], "face": "(101)", "cells_in_the_ending": 1, "outer_planes_before_relaxing": "CrC, Cr at 0.3 Å, Cr₂ at 0.8 Å, C at 1.0 Å", "bare_work_function_eV": 4.81}, "fit": "3 cells of Cr₃C₂(101) on 2 of SrAs(10-10), with [010] along [1-210], in 103.2 Å² and 276 atoms; the film is strained by −1.0% and −1.3% in the plane and +1.1% along its normal", "values": {"electron_barrier_eV": -0.05, "hole_barrier_eV": 0.62, "work_of_separation_J_per_m2": 2.04, "shortest_distance_across_A": 2.35, "interface_dipole_eV": 2.13}, "standard_errors": {"work_of_separation_J_per_m2": 0.15, "electron_barrier_eV": 0.2, "hole_barrier_eV": 0.2, "interface_dipole_eV": 0.13, "shortest_distance_across_A": 0.01}, "definitions": {"electron_barrier_eV": "The substrate's conduction edge less the Fermi level.", "hole_barrier_eV": "The Fermi level less the substrate's valence edge.", "work_of_separation_J_per_m2": "The energy to part the interface into two relaxed slabs, with the film still strained.", "shortest_distance_across_A": "The shortest distance between an atom of the substrate and one of the film.", "interface_dipole_eV": "How far joining raises the film's levels against the substrate's, from where a common vacuum level puts them.", "standard_errors": "Rough allowances for tied endings, a field in a slab or charge in r²SCAN's bands. They aren't statistical, and leave out the method's own error."}, "search": ["the learned potential PET-MAD, with D3's dispersion, relaxed 30 placings of 3 pairs of endings, and has a work of separation of 2.12 J/m² for this one", "SrAs ends, before relaxing and in one cell of its face, in SrAs₂, Sr at 0.3 Å, Sr₂As₂ at 2.5 Å", "Cr₃C₂ ends, before relaxing and in one cell of its face, in CrC, Cr at 0.3 Å, Cr₂ at 0.8 Å, C at 1.0 Å"], "other_endings": ["in the same DFT with Cr₃C₂ ending in C, Cr₂ at 0.8 Å, CrC at 1.5 Å, C₂ at 2.0 Å, which ranks 0.05 J/m² behind: electron barrier −0.07 eV, hole barrier 0.64 eV, dipole +1.88 eV and work of separation 1.74 J/m²", "in the same DFT with Cr₃C₂ ending in CrC, C₂ at 0.5 Å, Cr₃ at 1.0 Å, Cr₃ at 2.0 Å, which ranks 0.14 J/m² behind: electron barrier −0.02 eV, hole barrier 0.60 eV, dipole +1.90 eV and work of separation 1.95 J/m²", "another pair of endings ties with the first, in this ranking or in the potential's alone, so its values could have come first"], "bonding": "shortest distance across 2.35 Å (Cr–As, the film's atom first); contacts within 1.17 times their covalent radii and 0.7 Å of both atoms' shortest: Cr–As 10.7 per nm² at 2.35–2.73 Å, C–Sr 3.9 per nm² at 2.50–3.14 Å, Cr–Sr 4.8 per nm² at 2.86–3.45 Å", "structure": {"cell_A": [[0.0, 8.263, 0.0], [-12.484, 0.0, 0.0], [0.0, 0.0, 56.0]], "symbols": "Sr As As Sr Sr Sr As As Sr As As Sr Sr As As Sr Sr Sr As As Sr As As Sr Sr As As Sr Sr Sr As As Sr As As Sr Sr As As Sr Sr Sr As As Sr As As Sr Sr As As Sr Sr Sr As As Sr As As Sr Sr As As Sr Sr Sr As As Sr As As Sr Sr As As Sr Sr Sr As As Sr As As Sr Sr As As Sr Sr Sr As As Sr As As Sr C Cr C C Cr Cr Cr Cr Cr Cr C C Cr C C Cr Cr Cr Cr C C Cr C C Cr Cr Cr Cr Cr Cr C C Cr C C Cr Cr Cr Cr C C Cr C C Cr Cr Cr Cr Cr Cr C C Cr C C Cr Cr Cr Cr C C Cr C C Cr Cr Cr Cr Cr Cr C C Cr C C Cr Cr Cr Cr C C Cr C C Cr Cr Cr Cr Cr Cr C C Cr C C Cr Cr Cr Cr C C Cr C C Cr Cr Cr Cr Cr Cr C C Cr C C Cr Cr Cr Cr C C Cr C C Cr Cr Cr Cr Cr Cr C C Cr C C Cr Cr Cr Cr C C Cr C C Cr Cr Cr Cr Cr Cr C C Cr C C Cr Cr Cr Cr C C Cr C C Cr Cr Cr Cr Cr Cr C C Cr C C Cr Cr Cr Cr C", "substrate_atoms": 96, "positions_from_the_learned_potential_A": [[-3.12, 2.33, 6.81], [-1.25, 0.03, 6.89], [-5.0, 0.03, 6.9], [-6.24, 5.6, 7.04], [-6.25, 1.59, 9.25], [-3.12, 7.09, 9.19], [-1.86, 4.14, 9.09], [-4.38, 4.14, 9.09], [-6.24, 5.41, 11.4], [-1.28, 0.0, 11.56], [-4.97, 0.0, 11.56], [-3.12, 2.66, 11.72], [-3.12, 6.8, 13.79], [-1.28, 4.13, 13.95], [-4.97, 4.13, 13.95], [-6.24, 1.28, 14.11], [-6.24, 5.7, 16.34], [-3.12, 2.93, 16.34], [-1.88, 0.0, 16.34], [-4.37, 0.0, 16.34], [-6.24, 1.28, 18.56], [-1.28, 4.13, 18.72], [-4.97, 4.13, 18.72], [-3.12, 6.8, 18.88], [-3.12, 2.66, 20.95], [-1.28, 8.26, 21.11], [-4.97, 8.26, 21.11], [-6.24, 5.41, 21.27], [-6.24, 1.57, 23.49], [-3.12, 7.06, 23.49], [-1.88, 4.13, 23.49], [-4.37, 4.13, 23.49], [-6.24, 5.41, 25.71], [-1.28, 0.0, 25.88], [-4.97, 0.0, 25.88], [-3.12, 2.66, 26.03], [-3.12, 6.8, 28.11], [-1.28, 4.13, 28.26], [-4.97, 4.13, 28.26], [-6.24, 1.28, 28.43], [-6.28, 5.66, 30.94], [-3.17, 2.84, 30.27], [-1.8, 0.09, 30.57], [-4.3, 8.15, 30.59], [-6.13, 1.62, 32.25], [-12.01, 5.07, 33.38], [-3.75, 3.72, 33.24], [-2.47, 6.53, 32.9], [-9.36, 2.33, 6.81], [-7.5, 0.03, 6.89], [-11.24, 0.03, 6.9], [-12.48, 5.6, 7.04], [-0.0, 1.59, 9.25], [-9.36, 7.09, 9.19], [-8.11, 4.14, 9.09], [-10.62, 4.14, 9.09], [0.0, 5.41, 11.4], [-7.52, 0.0, 11.56], [-11.21, 0.0, 11.56], [-9.36, 2.66, 11.72], [-9.36, 6.8, 13.79], [-7.52, 4.13, 13.95], [-11.21, 4.13, 13.95], [0.0, 1.28, 14.11], [0.0, 5.7, 16.34], [-9.36, 2.93, 16.34], [-8.12, 0.0, 16.34], [-10.61, 0.0, 16.34], [0.0, 1.28, 18.56], [-7.52, 4.13, 18.72], [-11.21, 4.13, 18.72], [-9.36, 6.8, 18.88], [-9.36, 2.66, 20.95], [-7.52, 8.26, 21.11], [-11.21, 8.26, 21.11], [0.0, 5.41, 21.27], [0.0, 1.57, 23.49], [-9.36, 7.06, 23.49], [-8.12, 4.13, 23.49], [-10.61, 4.13, 23.49], [0.0, 5.41, 25.71], [-7.52, 0.0, 25.88], [-11.21, 0.0, 25.88], [-9.36, 2.66, 26.03], [-9.36, 6.8, 28.11], [-7.52, 4.13, 28.26], [-11.21, 4.13, 28.26], [0.0, 1.28, 28.43], [-12.38, 5.85, 30.48], [-9.54, 2.91, 30.86], [-8.15, 8.23, 30.66], [-10.64, 0.07, 30.56], [-0.85, 2.13, 32.83], [-7.83, 3.99, 33.28], [-10.67, 2.17, 34.2], [-9.71, 7.26, 33.31], [-3.87, 6.44, 49.04], [-2.49, 7.82, 49.19], [-9.18, 6.43, 48.6], [-1.15, 6.44, 48.61], [-4.97, 7.82, 48.27], [-7.28, 6.44, 48.2], [-11.03, 6.44, 48.1], [-9.11, 7.81, 47.23], [-0.68, 7.82, 47.36], [-2.88, 6.44, 47.18], [-6.91, 7.82, 46.9], [-11.23, 7.81, 46.73], [-5.47, 6.44, 46.25], [-4.02, 7.82, 46.2], [-1.11, 6.44, 45.8], [-10.32, 6.44, 45.54], [-7.78, 6.44, 45.45], [-2.33, 7.82, 45.04], [-12.32, 7.81, 44.96], [-9.01, 7.81, 44.75], [-6.12, 6.44, 44.32], [-4.68, 7.82, 44.26], [-11.37, 6.43, 43.83], [-3.22, 6.44, 43.77], [-7.19, 7.82, 43.33], [-9.43, 6.43, 43.22], [-1.0, 6.45, 43.2], [-11.45, 7.81, 42.37], [-3.02, 7.82, 42.34], [-5.27, 6.44, 42.24], [-9.23, 7.81, 41.79], [-1.08, 7.82, 41.73], [-7.77, 6.44, 41.3], [-6.33, 7.82, 41.24], [-3.43, 6.44, 40.84], [-0.14, 6.44, 40.62], [-10.13, 6.45, 40.5], [-4.64, 7.82, 40.11], [-2.14, 7.81, 39.99], [-11.35, 7.82, 39.75], [-8.45, 6.43, 39.37], [-7.0, 7.81, 39.36], [-1.19, 6.44, 38.87], [-5.54, 6.44, 38.81], [-9.54, 7.79, 38.38], [-11.73, 6.43, 38.24], [-3.31, 6.42, 38.23], [-1.27, 7.81, 37.4], [-5.37, 7.78, 37.42], [-7.58, 6.43, 37.35], [-11.42, 7.81, 36.83], [-3.5, 7.83, 36.83], [-10.01, 6.41, 36.34], [-8.68, 7.81, 36.48], [-5.91, 6.49, 35.82], [-2.55, 6.46, 35.75], [-12.4, 6.42, 35.6], [-7.06, 7.97, 35.41], [-4.6, 7.86, 35.15], [-1.19, 7.83, 35.21], [-3.87, 0.93, 49.04], [-2.49, 2.31, 49.19], [-9.18, 0.92, 48.6], [-1.15, 0.93, 48.61], [-4.97, 2.31, 48.27], [-7.28, 0.93, 48.2], [-11.03, 0.93, 48.1], [-9.11, 2.3, 47.23], [-0.68, 2.31, 47.36], [-2.88, 0.93, 47.18], [-6.91, 2.31, 46.9], [-11.23, 2.3, 46.73], [-5.47, 0.93, 46.25], [-4.02, 2.31, 46.2], [-1.11, 0.93, 45.8], [-10.32, 0.93, 45.54], [-7.78, 0.93, 45.45], [-2.33, 2.31, 45.04], [-12.32, 2.31, 44.96], [-9.01, 2.3, 44.75], [-6.12, 0.93, 44.32], [-4.68, 2.31, 44.26], [-11.37, 0.92, 43.83], [-3.22, 0.93, 43.77], [-7.19, 2.31, 43.33], [-9.43, 0.92, 43.22], [-1.0, 0.94, 43.2], [-11.45, 2.3, 42.37], [-3.02, 2.31, 42.34], [-5.27, 0.94, 42.24], [-9.23, 2.3, 41.79], [-1.08, 2.31, 41.73], [-7.77, 0.93, 41.3], [-6.33, 2.31, 41.24], [-3.43, 0.93, 40.84], [-0.14, 0.93, 40.62], [-10.13, 0.94, 40.5], [-4.64, 2.31, 40.11], [-2.14, 2.3, 39.99], [-11.34, 2.31, 39.77], [-8.45, 0.93, 39.38], [-7.0, 2.32, 39.36], [-1.19, 0.93, 38.87], [-5.58, 0.93, 38.73], [-9.54, 2.32, 38.36], [-11.73, 0.92, 38.24], [-3.34, 0.95, 38.22], [-1.28, 2.31, 37.38], [-5.37, 2.36, 37.4], [-7.57, 0.92, 37.42], [-11.4, 2.32, 36.89], [-3.5, 2.32, 36.74], [-9.97, 0.94, 36.23], [-8.59, 2.28, 36.53], [-5.89, 0.95, 34.64], [-2.56, 0.89, 35.66], [-12.4, 0.95, 35.69], [-7.09, 2.34, 35.26], [-4.58, 2.27, 35.05], [-1.22, 2.31, 35.35], [-3.87, 3.68, 49.04], [-2.49, 5.06, 49.19], [-9.18, 3.68, 48.6], [-1.15, 3.68, 48.61], [-4.97, 5.06, 48.27], [-7.28, 3.68, 48.2], [-11.03, 3.68, 48.1], [-9.11, 5.06, 47.23], [-0.68, 5.06, 47.36], [-2.88, 3.68, 47.18], [-6.91, 5.06, 46.9], [-11.23, 5.06, 46.73], [-5.47, 3.69, 46.25], [-4.02, 5.06, 46.2], [-1.11, 3.68, 45.8], [-10.32, 3.68, 45.54], [-7.78, 3.68, 45.45], [-2.33, 5.06, 45.04], [-12.32, 5.06, 44.96], [-9.01, 5.06, 44.75], [-6.12, 3.68, 44.32], [-4.68, 5.06, 44.26], [-11.37, 3.68, 43.83], [-3.22, 3.69, 43.77], [-7.19, 5.06, 43.33], [-9.43, 3.68, 43.22], [-1.0, 3.69, 43.2], [-11.45, 5.06, 42.37], [-3.02, 5.07, 42.34], [-5.27, 3.69, 42.24], [-9.23, 5.06, 41.79], [-1.08, 5.07, 41.73], [-7.77, 3.68, 41.3], [-6.33, 5.06, 41.24], [-3.43, 3.69, 40.84], [-0.14, 3.69, 40.62], [-10.13, 3.69, 40.5], [-4.64, 5.06, 40.11], [-2.14, 5.06, 39.99], [-11.34, 5.07, 39.76], [-8.44, 3.68, 39.37], [-7.0, 5.06, 39.35], [-1.19, 3.68, 38.87], [-5.53, 3.69, 38.81], [-9.53, 5.07, 38.37], [-11.73, 3.7, 38.23], [-3.31, 3.69, 38.19], [-1.25, 5.06, 37.4], [-5.4, 5.06, 37.39], [-7.56, 3.7, 37.36], [-11.4, 5.03, 36.8], [-3.52, 5.04, 36.76], [-9.94, 3.62, 36.2], [-8.64, 5.05, 36.45], [-5.86, 3.68, 35.88], [-2.54, 3.7, 35.58], [-12.34, 3.69, 35.55], [-7.13, 5.05, 35.23], [-4.59, 5.18, 35.08], [-1.23, 5.07, 35.33]], "relaxed_positions_A": [[-3.12, 2.33, 6.81], [-1.25, 0.03, 6.89], [-5.0, 0.03, 6.9], [-6.24, 5.6, 7.04], [-6.25, 1.59, 9.25], [-3.12, 7.09, 9.19], [-1.86, 4.14, 9.09], [-4.38, 4.14, 9.09], [-6.24, 5.41, 11.4], [-1.28, 0.0, 11.56], [-4.97, 0.0, 11.56], [-3.12, 2.66, 11.72], [-3.12, 6.8, 13.79], [-1.28, 4.13, 13.95], [-4.97, 4.13, 13.95], [-6.24, 1.28, 14.11], [-6.24, 5.7, 16.34], [-3.12, 2.93, 16.34], [-1.88, 0.0, 16.34], [-4.37, 0.0, 16.34], [-6.24, 1.28, 18.56], [-1.28, 4.13, 18.72], [-4.97, 4.13, 18.72], [-3.12, 6.8, 18.88], [-3.12, 2.66, 20.95], [-1.28, 8.26, 21.11], [-4.97, 8.26, 21.11], [-6.24, 5.41, 21.27], [-6.24, 1.57, 23.49], [-3.12, 7.06, 23.49], [-1.88, 4.13, 23.49], [-4.37, 4.13, 23.49], [-6.24, 5.41, 25.71], [-1.28, 0.0, 25.88], [-4.97, 0.0, 25.88], [-3.12, 2.66, 26.03], [-3.12, 6.8, 28.11], [-1.28, 4.13, 28.26], [-4.97, 4.13, 28.26], [-6.24, 1.28, 28.43], [-6.29, 5.65, 31.01], [-3.18, 2.85, 30.31], [-1.83, 0.09, 30.54], [-4.31, 8.13, 30.56], [-6.14, 1.51, 32.35], [-12.06, 5.0, 33.34], [-3.74, 3.69, 33.3], [-2.45, 6.53, 32.9], [-9.36, 2.33, 6.81], [-7.5, 0.03, 6.89], [-11.24, 0.03, 6.9], [-12.48, 5.6, 7.04], [-0.0, 1.59, 9.25], [-9.36, 7.09, 9.19], [-8.11, 4.14, 9.09], [-10.62, 4.14, 9.09], [0.0, 5.41, 11.4], [-7.52, 0.0, 11.56], [-11.21, 0.0, 11.56], [-9.36, 2.66, 11.72], [-9.36, 6.8, 13.79], [-7.52, 4.13, 13.95], [-11.21, 4.13, 13.95], [0.0, 1.28, 14.11], [0.0, 5.7, 16.34], [-9.36, 2.93, 16.34], [-8.12, 0.0, 16.34], [-10.61, 0.0, 16.34], [0.0, 1.28, 18.56], [-7.52, 4.13, 18.72], [-11.21, 4.13, 18.72], [-9.36, 6.8, 18.88], [-9.36, 2.66, 20.95], [-7.52, 8.26, 21.11], [-11.21, 8.26, 21.11], [0.0, 5.41, 21.27], [0.0, 1.57, 23.49], [-9.36, 7.06, 23.49], [-8.12, 4.13, 23.49], [-10.61, 4.13, 23.49], [0.0, 5.41, 25.71], [-7.52, 0.0, 25.88], [-11.21, 0.0, 25.88], [-9.36, 2.66, 26.03], [-9.36, 6.8, 28.11], [-7.52, 4.13, 28.26], [-11.21, 4.13, 28.26], [0.0, 1.28, 28.43], [-12.39, 5.85, 30.48], [-9.6, 2.91, 30.99], [-8.16, 8.25, 30.64], [-10.65, 0.06, 30.55], [-0.91, 2.03, 32.91], [-7.84, 3.98, 33.32], [-10.67, 2.12, 34.24], [-9.71, 7.13, 33.28], [-3.87, 6.44, 49.08], [-2.48, 7.82, 49.23], [-9.18, 6.44, 48.64], [-1.15, 6.44, 48.64], [-4.96, 7.82, 48.3], [-7.28, 6.44, 48.23], [-11.03, 6.44, 48.14], [-9.11, 7.82, 47.26], [-0.67, 7.82, 47.4], [-2.88, 6.44, 47.22], [-6.91, 7.82, 46.93], [-11.23, 7.82, 46.77], [-5.47, 6.44, 46.29], [-4.02, 7.82, 46.24], [-1.11, 6.44, 45.83], [-10.32, 6.44, 45.57], [-7.78, 6.44, 45.49], [-2.33, 7.82, 45.08], [-12.32, 7.82, 45.0], [-9.01, 7.82, 44.79], [-6.12, 6.44, 44.36], [-4.68, 7.82, 44.3], [-11.37, 6.43, 43.87], [-3.22, 6.45, 43.81], [-7.18, 7.82, 43.36], [-9.43, 6.43, 43.26], [-1.0, 6.45, 43.24], [-11.44, 7.81, 42.4], [-3.01, 7.83, 42.38], [-5.26, 6.45, 42.27], [-9.22, 7.81, 41.83], [-1.08, 7.82, 41.77], [-7.77, 6.44, 41.33], [-6.33, 7.82, 41.28], [-3.42, 6.44, 40.88], [-0.14, 6.44, 40.66], [-10.12, 6.45, 40.53], [-4.64, 7.82, 40.14], [-2.14, 7.82, 40.03], [-11.34, 7.82, 39.78], [-8.45, 6.43, 39.42], [-6.99, 7.81, 39.4], [-1.19, 6.45, 38.92], [-5.53, 6.44, 38.86], [-9.54, 7.8, 38.43], [-11.75, 6.43, 38.24], [-3.32, 6.42, 38.28], [-1.31, 7.82, 37.45], [-5.35, 7.77, 37.47], [-7.53, 6.44, 37.42], [-11.34, 7.81, 36.83], [-3.44, 7.83, 36.87], [-9.91, 6.44, 36.35], [-8.62, 7.83, 36.6], [-5.93, 6.47, 35.89], [-2.55, 6.47, 35.76], [-12.42, 6.43, 35.64], [-7.11, 7.89, 35.41], [-4.61, 7.85, 35.2], [-1.17, 7.84, 35.2], [-3.87, 0.93, 49.08], [-2.48, 2.31, 49.23], [-9.18, 0.93, 48.64], [-1.15, 0.93, 48.64], [-4.96, 2.31, 48.3], [-7.28, 0.93, 48.23], [-11.03, 0.93, 48.14], [-9.11, 2.31, 47.26], [-0.67, 2.31, 47.4], [-2.88, 0.93, 47.22], [-6.91, 2.31, 46.93], [-11.23, 2.31, 46.77], [-5.47, 0.93, 46.29], [-4.02, 2.31, 46.24], [-1.11, 0.93, 45.83], [-10.32, 0.93, 45.57], [-7.78, 0.93, 45.49], [-2.33, 2.31, 45.08], [-12.32, 2.31, 45.0], [-9.01, 2.31, 44.79], [-6.12, 0.93, 44.36], [-4.68, 2.31, 44.3], [-11.37, 0.93, 43.87], [-3.22, 0.94, 43.81], [-7.18, 2.31, 43.36], [-9.43, 0.92, 43.26], [-1.0, 0.94, 43.24], [-11.44, 2.31, 42.4], [-3.01, 2.32, 42.38], [-5.26, 0.94, 42.27], [-9.22, 2.3, 41.83], [-1.08, 2.32, 41.77], [-7.77, 0.93, 41.33], [-6.33, 2.31, 41.28], [-3.42, 0.94, 40.88], [-0.14, 0.93, 40.66], [-10.12, 0.94, 40.53], [-4.64, 2.31, 40.14], [-2.14, 2.31, 40.03], [-11.35, 2.31, 39.79], [-8.46, 0.94, 39.43], [-6.99, 2.32, 39.41], [-1.19, 0.93, 38.91], [-5.57, 0.93, 38.77], [-9.55, 2.32, 38.4], [-11.73, 0.93, 38.27], [-3.35, 0.95, 38.27], [-1.34, 2.31, 37.46], [-5.35, 2.37, 37.46], [-7.54, 0.92, 37.51], [-11.29, 2.32, 36.91], [-3.46, 2.33, 36.79], [-9.91, 0.93, 36.21], [-8.58, 2.27, 36.61], [-5.92, 0.94, 34.77], [-2.58, 0.89, 35.68], [-12.41, 0.96, 35.76], [-7.15, 2.36, 35.3], [-4.56, 2.25, 35.1], [-1.19, 2.33, 35.44], [-3.87, 3.69, 49.08], [-2.48, 5.06, 49.23], [-9.18, 3.68, 48.64], [-1.15, 3.69, 48.64], [-4.96, 5.06, 48.3], [-7.28, 3.69, 48.23], [-11.03, 3.68, 48.14], [-9.11, 5.06, 47.26], [-0.67, 5.06, 47.4], [-2.88, 3.69, 47.22], [-6.91, 5.06, 46.93], [-11.23, 5.06, 46.77], [-5.47, 3.69, 46.29], [-4.02, 5.06, 46.24], [-1.11, 3.69, 45.83], [-10.32, 3.68, 45.57], [-7.78, 3.68, 45.49], [-2.33, 5.07, 45.08], [-12.32, 5.06, 45.0], [-9.01, 5.06, 44.79], [-6.12, 3.69, 44.36], [-4.68, 5.06, 44.3], [-11.37, 3.68, 43.87], [-3.22, 3.69, 43.81], [-7.18, 5.07, 43.36], [-9.43, 3.68, 43.26], [-1.0, 3.69, 43.24], [-11.44, 5.06, 42.4], [-3.01, 5.07, 42.38], [-5.26, 3.69, 42.27], [-9.22, 5.06, 41.83], [-1.08, 5.07, 41.77], [-7.77, 3.68, 41.33], [-6.33, 5.07, 41.28], [-3.42, 3.69, 40.88], [-0.14, 3.69, 40.66], [-10.12, 3.69, 40.53], [-4.64, 5.06, 40.14], [-2.14, 5.06, 40.03], [-11.34, 5.07, 39.78], [-8.45, 3.69, 39.4], [-6.99, 5.06, 39.4], [-1.19, 3.69, 38.91], [-5.53, 3.69, 38.85], [-9.53, 5.07, 38.41], [-11.73, 3.69, 38.25], [-3.32, 3.7, 38.24], [-1.29, 5.07, 37.46], [-5.36, 5.05, 37.46], [-7.52, 3.68, 37.42], [-11.31, 5.05, 36.81], [-3.49, 5.05, 36.8], [-9.86, 3.61, 36.15], [-8.61, 5.05, 36.55], [-5.87, 3.67, 35.93], [-2.51, 3.72, 35.58], [-12.32, 3.67, 35.59], [-7.17, 5.04, 35.3], [-4.59, 5.15, 35.11], [-1.2, 5.07, 35.38]], "largest_force_eV_per_A": 0.078}, "notes_on_the_results": {"known_limit": "The crystals have begun to react or mix, which the values include, where atoms have lost at least half of their shortest bonds to their own crystal and are bonded to the other: 4 As of SrAs (from As to Cr). Against measurements of liquid metals on crystals with a gap, this method's works of separation did worse than predicting no change. They are those of ideal, clean faces, and can be many times the measured ones, above all on diamond, SiC and nitrides. Where a line on other endings gives only their values, their warnings weren't printed. Such an ending may have a field, charge in its bands, next to no gap or rearranged atoms, as about half of those in a test of junctions did.", "warnings": ["Alone, the slab of SrAs has states deep in its gap, as a face that isn't fully reconstructed does. Its bare levels, the dipole and the work may therefore be far from a real surface's.", "The Fermi level has reached r²SCAN's own conduction band, whose carriers hold it back, so the barriers are less sure. The edges are read just behind the relaxed atoms.", "A negative barrier's size isn't reliable, since the edges were corrected after the charge had settled, and the k-mesh misses the band's extremum. It means that there is little or no barrier, and that the other is about the gap.", "The interface has rearranged, moving an atom of As in SrAs by 2.4 Å. The work includes that, and another search could end elsewhere."]}, "run_times": ["structure search with the learned potential PET-MAD and D3 (276 atoms): 905 s on 16 vCPUs (AMD EPYC).", "r²SCAN+rVV10 potentials and edges of a bulk crystal in our DFT code (12 atoms): 8 s on 16 vCPUs (AMD EPYC).", "HSE06 band edges of a bulk crystal in our DFT code (12 atoms): 22 s on 16 vCPUs (AMD EPYC).", "r²SCAN+rVV10 relaxation of a slab in our DFT code, 7 runs (96 to 276 atoms): 82 to 2,469 s each on 16 vCPUs (AMD EPYC, Intel Xeon).", "r²SCAN+rVV10 single point of a slab in our DFT code, 3 runs (276 atoms): 523 to 1,447 s each on 60 vCPUs (AMD EPYC, Intel Xeon).", "r²SCAN+rVV10 single point of a slab in our DFT code, 4 runs (96 to 180 atoms): 120 to 313 s each on 16 vCPUs (AMD EPYC)."]}